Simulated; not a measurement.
{"title": "Ordered monolayers of R–SH (R = butyl) on bare tetragonal SrTiO₃(001), SrO-ended", "method": "Plane-wave PAW DFT in VASP 6.6.1, at 0 K with no vibrations. rev-vdW-DF2 relaxed the structures, and r²SCAN+rVV10, optB88-vdW and BEEF-vdW are single points on those. The three vdW-DFs use VASP's recommended PAW datasets at 500 eV, and r²SCAN+rVV10 harder ones at 600 eV. The single points have real-space projectors, a dipole correction and on a metal a finer mesh of k-points than the relaxations. Smearing is Gaussian, of 0.15 eV on a metal and otherwise 0.03, and energies are extrapolated to none. At each density, rigid molecules with extended chains were packed from random starts, the learned potential PET-MAD-S with D3 relaxed and varied the best of those, and DFT relaxed the lowest few. The free molecule is the lowest of up to four conformers, with its chain extended. A second search on the potential began from the lowest arrangements of the heads and their protons that it had found with ethyl tails.", "known_errors": "This kind of calculation missed our marks against measured monolayers, each of which was compared at its measured density, or else at the one with the lowest energy per molecule. For 33 layers the change of work function was off by 0.5 to 0.6 eV (69 to 87%, by the functional), mostly too negative, which is about as poor as guessing one value. Only 8 of those were measured from a clean face, and there rev-vdW-DF2 was off by 0.4 eV (56%). The tilts of 22 were off by 23° (109%), mostly too large. The thicknesses of 13 were off by 18%, and the densities of 18 by 19%, both mostly too small. The energies are unchecked. A second, harder search of 55 random layers found a packing over 0.1 eV lower for 3 of them, by up to 0.3 eV (16%). It moved their changes of work function, which depend strongly on the packing, by about 0.14 eV (12%) on average, and by up to 1.6 eV. Finer k-points moved 16 layers' energies by at most 0.02 eV (0.3% on average). The layer is a perfect crystal with at most three molecules in its cell, on a flat face. So small a cell can space the heads unevenly, which overstates a layer's crowding. A real layer has disordered chains, domains and pinholes, and may rebuild the face, as thiolates do on Cu, Ag and Au by binding adatoms. The search started from the stated form of the head, with acidic protons free to move, so another form may be lower. No barrier to forming the layer, or to its falling apart, was calculated. The energies leave out the entropy that a gas loses on binding, and any solvent, so they don't by themselves say which density forms. ", "face": {"name": "bare tetragonal SrTiO₃(001), SrO-ended", "made": "The slab was cut from the bulk crystal, with 5 planes, of which the lowest 2 are held. Its back is bare and relaxed. It keeps the lattice constants of r²SCAN+rVV10, and was relaxed again in each layer's own cell.", "caveat": "This slab is the plain cut of the crystal's low-temperature form, and leaves out any reconstruction of the real face.", "known_error": "This slab is thin: with four more planes, one layer's change of work function grew by 0.29 eV (12%), and the energy moved by at most 0.05 eV (4%). "}, "molecule": {"formula": "C₄H₁₀S", "smiles": "SCCCC", "R": "butyl"}, "equation": "R–SH → RS* + H*", "notation": "* marks what is on the face, and a negative energy is downhill from the clean face and the gas. The H* is on one of the face's anions. A tilt is from the face's normal, and the thickness runs from the clean face's highest atom to each molecule's highest, both other than H, and is averaged over the cell's molecules. The change of work function is that of the vacuum level over the face, against that under the slab. It leaves out band bending.", "layers": [{"molecules_per_nm²": 4.95, "area_per_molecule_Å²": 20.2, "molecules_in_the_cell": 3, "k_points": "3×2", "energy_of_the_equation_per_molecule_eV": {"rev-vdW-DF2": -1.41, "r²SCAN+rVV10": -1.53, "optB88-vdW": -1.6, "BEEF-vdW": -1.2}, "energy_per_area_in_rev-vdW-DF2_eV_per_nm²": -7.0, "change_of_work_function_eV": {"rev-vdW-DF2": 1.92, "r²SCAN+rVV10": 2.07, "optB88-vdW": 1.96, "BEEF-vdW": 2.05}, "tilt_of_each_tail_degrees": [5, 14, 45], "thickness_Å": 7.2, "gauche_bonds_within_the_cell's_tails": 0, "each_molecule's_bonds_to_the_face_Å": ["S–Sr 2.98, S–Sr 3.09", "S–Sr 3.02, S–Sr 3.17", "S–Sr 3.09, S–Sr 3.17"], "packings_relaxed_with_the_potential": 430, "DFT's_other_packings_above_it_eV_per_molecule": [0.03, 0.12, 0.15], "notes_on_the_results": {"doubts": ["Protons moved as it relaxed. In each cell the molecules have given 2 to the face, where by the equation they give 3. The values are of the relaxed structure."]}}, {"molecules_per_nm²": 3.3, "area_per_molecule_Å²": 30.3, "molecules_in_the_cell": 1, "k_points": "3×3", "energy_of_the_equation_per_molecule_eV": {"rev-vdW-DF2": -1.59, "r²SCAN+rVV10": -1.75, "optB88-vdW": -1.78, "BEEF-vdW": -1.37}, "energy_per_area_in_rev-vdW-DF2_eV_per_nm²": -5.2, "change_of_work_function_eV": {"rev-vdW-DF2": 2.2, "r²SCAN+rVV10": 2.37, "optB88-vdW": 2.24, "BEEF-vdW": 2.33}, "tilt_of_each_tail_degrees": [74], "thickness_Å": 4.8, "gauche_bonds_within_the_cell's_tails": 0, "each_molecule's_bonds_to_the_face_Å": ["S–Sr 3.01, S–Sr 3.02"], "packings_relaxed_with_the_potential": 164, "DFT's_other_packings_above_it_eV_per_molecule": [0.04, 0.05]}], "between_the_densities": {"molecules_per_nm²_with_the_lowest_energy_per_molecule": {"rev-vdW-DF2": 3.3, "r²SCAN+rVV10": 3.3, "optB88-vdW": 3.3, "BEEF-vdW": 3.3}, "one_density_is_within_0.05_eV_of_the_lowest_in_every_method": true, "energy_of_each_added_molecule_eV": {"from 3.30 to 4.95 per nm²": {"rev-vdW-DF2": -1.1, "r²SCAN+rVV10": -1.1, "optB88-vdW": -1.3, "BEEF-vdW": -0.9}}, "note": "An added molecule's energy is a small difference between two layers, which magnifies their errors several times."}, "structure_of_one_layer": {"molecules_per_nm²": 4.95, "cell_Å": [[5.502, 0.0, 0.0], [0.0, 11.005, 0.0], [0.0, 0.0, 36.0]], "atoms_Å": ["Sr 2.75 0.00 1.19 held", "Sr 5.50 2.75 1.19 held", "O 5.50 0.00 1.00 held", "O 2.75 2.75 1.00 held", "Ti 2.75 2.75 2.92 held", "Ti 5.50 0.00 2.92 held", "O 1.31 1.44 2.95 held", "O 4.19 4.06 2.96 held", "O 4.06 1.31 2.96 held", "O 1.44 4.19 2.95 held", "Sr 5.50 2.81 4.97", "Sr 2.75 -0.06 4.97", "O 2.78 2.77 4.97", "O -0.03 -0.00 4.96", "Ti 5.49 -0.00 6.85", "Ti 2.74 2.76 6.86", "O 3.98 4.22 7.07", "O 1.48 1.27 6.89", "O 1.25 3.99 6.92", "O 4.23 1.49 6.98", "Sr 2.69 -0.02 8.83", "Sr 5.53 2.77 8.82", "O 5.68 0.18 9.00", "O 2.54 2.55 9.02", "Sr 2.75 5.50 1.19 held", "Sr 5.50 8.26 1.19 held", "O 5.50 5.50 1.00 held", "O 2.75 8.25 1.00 held", "Ti 2.75 8.26 2.92 held", "Ti 5.50 5.50 2.92 held", "O 1.31 6.94 2.95 held", "O 4.19 9.57 2.96 held", "O 4.06 6.82 2.96 held", "O 1.44 9.69 2.95 held", "Sr 5.50 8.19 4.98", "Sr 2.77 5.55 4.98", "O 2.77 8.31 4.92", "O -0.04 5.45 4.92", "Ti 5.50 5.52 7.01", "Ti 2.73 8.23 7.00", "O 4.03 9.77 7.02", "O 1.49 6.77 6.82", "O 1.24 9.54 6.95", "O 4.24 7.00 6.90", "Sr 2.73 5.59 8.96", "Sr 5.44 8.21 8.92", "O 5.59 5.60 8.85", "O 2.71 8.18 8.85", "S 4.20 4.02 11.18", "C 3.28 3.22 12.56", "C 3.96 3.51 13.89", "C 3.20 2.98 15.11", "C 3.88 3.37 16.43", "H 3.21 2.13 12.38", "H 2.24 3.61 12.56", "H 4.98 3.09 13.87", "H 4.08 4.60 13.99", "H 2.16 3.37 15.10", "H 3.11 1.88 15.04", "H 4.91 3.00 16.46", "H 3.34 2.95 17.30", "H 3.91 4.46 16.54", "S -1.42 9.86 11.26", "C -0.22 10.78 12.32", "C -0.48 10.61 13.81", "C 0.59 11.29 14.66", "C 0.38 11.08 16.16", "H -0.24 11.85 12.05", "H 0.80 10.41 12.08", "H -1.48 11.02 14.05", "H -0.52 9.53 14.05", "H 1.58 10.89 14.37", "H 0.62 12.37 14.43", "H -0.61 11.46 16.48", "H 1.14 11.61 16.76", "H 0.42 10.01 16.43", "S 1.50 7.21 11.39", "C 0.64 6.81 12.95", "C 1.58 6.54 14.12", "C 2.30 7.79 14.63", "C 3.26 7.50 15.78", "H 0.05 5.92 12.68", "H -0.07 7.63 13.16", "H 0.99 6.10 14.94", "H 2.32 5.78 13.82", "H 2.86 8.27 13.81", "H 1.54 8.53 14.96", "H 2.74 7.02 16.63", "H 3.74 8.42 16.15", "H 4.07 6.81 15.46", "H 3.02 2.98 9.79", "H 2.32 8.23 11.77", "H 5.18 -0.22 9.78"]}, "run_times": ["rev-vdW-DF2 relaxation of a molecule in VASP, with the learned potential PET-MAD-S choosing the steps, 2 runs (15 atoms): 190 to 277 s each on 32 vCPUs (AMD EPYC).", "single points of a molecule in VASP, in rev-vdW-DF2, optB88-vdW, BEEF-vdW (15 atoms): 207 s on 32 vCPUs (Intel Xeon).", "single points of a molecule in VASP, in r²SCAN+rVV10 (15 atoms): 176 s on 32 vCPUs (Intel Xeon).", "search over packings with the learned potential PET-MAD-S and D3, 6 runs (75 to 93 atoms): 544 to 883 s each on 32 vCPUs (AMD EPYC, Intel Xeon).", "rev-vdW-DF2 relaxation in VASP, with the learned potential PET-MAD-S choosing the steps, 4 runs (93 atoms): 543 to 767 s each on 32 vCPUs (AMD EPYC, Intel Xeon).", "rev-vdW-DF2 relaxation in VASP, with the learned potential PET-MAD-S choosing the steps, 7 runs (24 to 48 atoms): 272 to 1,279 s each on 16 vCPUs (AMD EPYC, Intel Xeon).", "single points in VASP, in rev-vdW-DF2, optB88-vdW, BEEF-vdW (93 atoms): 827 s on 32 vCPUs (AMD EPYC).", "single points in VASP, in r²SCAN+rVV10, 4 runs (24 to 93 atoms): 366 to 1,238 s each on 32 vCPUs (AMD EPYC, Intel Xeon).", "single points in VASP, in rev-vdW-DF2, with spin (93 atoms): 680 s on 32 vCPUs (AMD EPYC).", "single points in VASP, in rev-vdW-DF2, optB88-vdW, BEEF-vdW, 3 runs (24 to 48 atoms): 589 to 1,361 s each on 16 vCPUs (AMD EPYC).", "search over packings with the learned potential PET-MAD-S and D3, 6 runs (33 to 39 atoms): 131 to 219 s each on 16 vCPUs (AMD EPYC, Intel Xeon).", "single points in VASP, in rev-vdW-DF2, with spin (39 atoms): 369 s on 16 vCPUs (AMD EPYC)."]}